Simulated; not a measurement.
{"property": "wetting of a surface by a metal: the energies of its first pseudomorphic layers", "metal": "V", "substrate": "Mg(0001)", "series": ["Whole layers on Mg(0001), by the metal", "Whole layers of V, by the substrate"], "slab": "The slab was cut from the bulk crystal, and its lowest 2 atoms are held. Its cell has 8 atoms.", "method": "Plane-wave PAW DFT, with a dipole correction, a 15×15 k-mesh and 0.15 eV of Gaussian smearing, from which the energies are extrapolated to none. r²SCAN+rVV10 (cutoff 450 eV) chose the structures. PBEsol (420 eV), rev-vdW-DF2 (420 eV) and RPBE (420 eV) relaxed those again wherever they give a value, with no wider search. Each of these has its own lattice constant, with r²SCAN+rVV10's c/a. In the DFT code each final energy had a search for lower electronic states with collinear spins, which doesn't try every magnetic order. There is no spin–orbit, zero-point or thermal term, and no vibrations were calculated. The free atom is in each method's lowest state, which needn't be the real atom's.", "search": "Each layer has one atom in the face's smallest cell. It was relaxed from each deep hollow of the best stack so far. Each method then relaxed the best again from a shifted start with no symmetry, while the other places may be saddles. The buried layer began as the first, with its atom and the substrate's top one swapped. The face's smallest cell allows nothing with a longer period, such as a slightly denser or looser layer, a dislocation, a ripple, or an alloy or antiferromagnetic order within a layer, any of which could lie lower. The clean face is unreconstructed too, which favours wetting where the real one reconstructs.", "definitions": "A layer's energy is the best stack's with it less the best without it, for each atom, over the unstrained bulk metal. If the first is negative, a whole layer is lower than large islands on this bare surface, so the metal wets it in equilibrium. If it's positive, this pseudomorphic layer alone doesn't wet.", "known_errors": "This method missed our own mark against measurements. In r²SCAN+rVV10 the first layer's sign gave the observed growth in 29 of 35 pairs, and wrongly said 'wets' in 1 and 'does not wet' in 5, while guessing that metals alone are wetted gets 29. Most of the latter misses are cobalt's. Real growth needn't be in equilibrium, and no nitride or carbide was among those pairs. On twelve of their own faces, metals' layers, which should be zero, were within 0.04 eV of it (about 1% of their cohesive energies). The smallest cell can hold a layer that isn't stable. Growing a stack layer by layer can miss a lower one. ", "doubts": ["Some of these results are doubtful; see the notes after them."], "layers'_energies_over_the_bulk_metal_eV": {"layer 1": {"r²SCAN+rVV10": 1.58, "PBEsol": 2.13, "rev-vdW-DF2": 2.02, "RPBE": 1.69}, "layer 2": {"r²SCAN+rVV10": 0.09, "PBEsol": -0.19, "rev-vdW-DF2": -0.05, "RPBE": 0.02}, "layer 3": {"r²SCAN+rVV10": 0.56, "PBEsol": 0.9, "rev-vdW-DF2": 0.73, "RPBE": 0.66}}, "agreement_on_the_sign": {"layer 1": "all 4 methods agree", "layer 2": "the methods disagree", "layer 3": "all 4 methods agree"}, "first_layer's_change_of_the_surface_energy_J_per_m2": {"r²SCAN+rVV10": 2.89, "PBEsol": 3.92, "rev-vdW-DF2": 3.67, "RPBE": 3.0}, "first_layer's_binding_against_free_atoms_eV": {"r²SCAN+rVV10": 3.33, "PBEsol": 3.84, "rev-vdW-DF2": 3.55, "RPBE": 3.14}, "first_layer_buried_under_the_substrate's_top_layer_over_lying_on_it_eV": {"r²SCAN+rVV10": -0.41, "PBEsol": -0.53, "rev-vdW-DF2": -0.51, "RPBE": -0.41}, "free_atom's_unpaired_electrons": {"r²SCAN+rVV10": 5.0, "PBEsol": 5.0, "rev-vdW-DF2": 5.0, "RPBE": 5.0}, "bulk_metal_cohesive_energy_eV": {"r²SCAN+rVV10": 4.91, "PBEsol": 5.97, "rev-vdW-DF2": 5.56, "RPBE": 4.83}, "in_r²SCAN+rVV10": {"surface_cell_ang": [[3.177, 0.0], [1.588, 2.751]], "bulk_metal": "bcc, with a = 2.975 Å", "principal_strains_of_the_layers_percent": {"against its own bcc (110)": [30.8, 6.8], "against fcc (111) at the same volume per atom": [19.9, 19.9]}, "clean_slab": {"work_function_eV": 3.81}, "with 1 layer": {"neighbours_beneath_from_the_first_layer_up": ["3 Mg at 2.93 Å, and straight above Mg at a depth of 4.90 Å"], "top_layer's_other_places_over_this_one_eV": {"3 Mg at 2.94 Å": 0.01}, "Hirshfeld_moments_from_the_first_layer_up_muB": [3.66], "top_layer's_d_band_centre_within_-10_to_8_eV_of_the_Fermi_level_eV": 1.05, "work_function_eV": 3.95, "atoms_ang": ["Mg 0.000 0.000 2.000", "Mg 3.177 1.834 4.570", "Mg 0.000 0.000 7.132", "Mg 3.177 1.834 9.689", "Mg 0.000 0.000 12.247", "Mg 3.177 1.834 14.805", "Mg 0.000 0.000 17.371", "Mg 3.177 1.834 19.982", "V 4.765 2.751 22.273"]}, "with 2 layers": {"neighbours_beneath_from_the_first_layer_up": ["3 Mg at 3.00 Å, and straight above Mg at a depth of 4.97 Å", "3 V at 2.49 Å, and straight above Mg at a depth of 4.06 Å"], "top_layer's_other_places_over_this_one_eV": {"3 V at 2.51 Å": 0.03}, "Hirshfeld_moments_from_the_first_layer_up_muB": [1.74, -2.32], "top_layer's_d_band_centre_within_-10_to_8_eV_of_the_Fermi_level_eV": 1.07, "work_function_eV": 3.5, "atoms_ang": ["Mg 0.000 0.000 2.000", "Mg 3.177 1.834 4.570", "Mg 0.000 0.000 7.134", "Mg 3.177 1.834 9.692", "Mg 0.000 0.000 12.253", "Mg 3.177 1.834 14.808", "Mg 0.000 0.000 17.369", "Mg 3.177 1.834 19.970", "V 4.765 2.751 22.344", "V 7.942 4.585 24.035"]}, "with 3 layers": {"neighbours_beneath_from_the_first_layer_up": ["3 Mg at 2.98 Å, and straight above Mg at a depth of 4.94 Å", "3 V at 2.52 Å, and straight above Mg at a depth of 4.08 Å", "3 V at 2.51 Å, and straight above V at a depth of 3.45 Å"], "top_layer's_other_places_over_this_one_eV": {"3 V at 2.57 Å": 0.15}, "Hirshfeld_moments_from_the_first_layer_up_muB": [1.9, -1.15, 2.33], "top_layer's_d_band_centre_within_-10_to_8_eV_of_the_Fermi_level_eV": 0.88, "work_function_eV": 3.49, "atoms_ang": ["Mg 0.000 0.000 2.000", "Mg 3.177 1.834 4.570", "Mg 0.000 0.001 7.132", "Mg 3.177 1.836 9.688", "Mg 0.000 0.003 12.246", "Mg 3.177 1.838 14.801", "Mg 0.000 0.004 17.364", "Mg 3.177 1.839 19.966", "V 4.765 2.756 22.308", "V 7.942 4.590 24.042", "V 9.530 5.507 25.755"]}, "with the buried layer": {"top_atoms_ang": ["Mg 3.177 1.834 14.805", "Mg 0.000 0.000 17.392", "V 3.177 1.834 19.733", "Mg 4.765 2.751 22.035"]}}, "notes_on_the_results": {"doubts": ["The program questioned the state or energy of the free atom in PBEsol (fractionally_occupied_shell) and the free atom in rev-vdW-DF2 (fractionally_occupied_shell).", "With the stack of 2, a layer moved from r²SCAN+rVV10's structure by 1.2 Å in PBEsol, so that energy is of another structure, which also affects any that is counted from it."]}, "run_times": ["r²SCAN+rVV10 relaxation of a bulk metal in the DFT code, 2 runs (1 to 2 atoms): 10 to 15 s each on 8 vCPUs (AMD EPYC).", "r²SCAN+rVV10 relaxation of a clean slab (8 atoms): 35 s on 16 vCPUs (AMD EPYC).", "r²SCAN+rVV10 relaxation of whole layers, with the search for lower states, in the DFT code, 10 runs (9 to 11 atoms): 191 to 702 s each on 8 vCPUs (AMD EPYC).", "r²SCAN+rVV10 relaxation of whole layers from a shifted start, with no symmetry, in the DFT code, 4 runs (9 to 11 atoms): 90 to 225 s each on 8 vCPUs (AMD EPYC).", "PBEsol relaxation of a bulk metal in the DFT code, 2 runs (1 to 2 atoms): 7 to 11 s each on 8 vCPUs (AMD EPYC).", "PBEsol relaxation of a clean slab (8 atoms): 5 s on 16 vCPUs (AMD EPYC).", "PBEsol relaxation of whole layers, with the search for lower states, in the DFT code, 5 runs (9 to 11 atoms): 52 to 269 s each on 8 vCPUs (AMD EPYC).", "PBEsol relaxation of whole layers from a shifted start, with no symmetry, in the DFT code, 4 runs (9 to 11 atoms): 90 to 232 s each on 8 vCPUs (AMD EPYC, Intel Xeon).", "rev-vdW-DF2 relaxation of a bulk metal in the DFT code, 2 runs (1 to 2 atoms): 11 to 13 s each on 8 vCPUs (AMD EPYC).", "rev-vdW-DF2 relaxation of a clean slab (8 atoms): 8 s on 16 vCPUs (AMD EPYC).", "rev-vdW-DF2 relaxation of whole layers, with the search for lower states, in the DFT code, 4 runs (9 to 11 atoms): 84 to 222 s each on 8 vCPUs (AMD EPYC).", "rev-vdW-DF2 relaxation of whole layers from a shifted start, with no symmetry, in the DFT code, 4 runs (9 to 11 atoms): 68 to 149 s each on 8 vCPUs (AMD EPYC).", "RPBE relaxation of a bulk metal in the DFT code, 2 runs (1 to 2 atoms): 7 to 10 s each on 8 vCPUs (AMD EPYC).", "RPBE relaxation of a clean slab (8 atoms): 5 s on 16 vCPUs (AMD EPYC).", "RPBE relaxation of whole layers, with the search for lower states, in the DFT code, 4 runs (9 to 11 atoms): 74 to 266 s each on 8 vCPUs (AMD EPYC).", "RPBE relaxation of whole layers from a shifted start, with no symmetry, in the DFT code, 4 runs (9 to 11 atoms): 54 to 148 s each on 8 vCPUs (AMD EPYC).", "r²SCAN+rVV10 single point of a clean slab, with the search for lower states, in the DFT code (8 atoms): 29 s on 16 vCPUs (AMD EPYC).", "r²SCAN+rVV10 states of a free atom in the DFT code (1 atoms): 68 s on 8 vCPUs (AMD EPYC).", "PBEsol single point of a clean slab, with the search for lower states, in the DFT code (8 atoms): 26 s on 16 vCPUs (AMD EPYC).", "PBEsol states of a free atom in the DFT code (1 atoms): 22 s on 8 vCPUs (AMD EPYC).", "rev-vdW-DF2 single point of a clean slab, with the search for lower states, in the DFT code (8 atoms): 26 s on 16 vCPUs (AMD EPYC).", "rev-vdW-DF2 states of a free atom in the DFT code (1 atoms): 48 s on 8 vCPUs (AMD EPYC).", "RPBE single point of a clean slab, with the search for lower states, in the DFT code (8 atoms): 23 s on 16 vCPUs (AMD EPYC).", "RPBE states of a free atom in the DFT code (1 atoms): 31 s on 8 vCPUs (AMD EPYC)."]}